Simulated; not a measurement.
{"property": "local vibrational modes of a defect", "host": "bixbyite Y₂O₃", "formula": "Y2O3", "defect": "Ca on a site of Y paired with Si on a site of Y", "symbol": "Ca_Y–Si_Y", "charge": "0", "space_group_of_the_host": "Ia-3", "series": ["Local modes of Si on a site of Y paired with another defect, in bixbyite Y₂O₃", "Local modes of Ca_Y–Si_Y in bixbyite Y₂O₃, by charge", "Local modes of Ca_Y–Si_Y(0) across hosts"], "method": "Every value is calculated by DFT, and not measured, in the plane-wave PAW program VASP 6.6.1, and is in the meta-GGA r²SCAN unless it's under another method's name. The cell has 80 sites, on the lattice of r²SCAN in our DFT code, with one mean-value k-point, a cutoff of 500 eV and the PAW files Ca_sv_GW, O_GW_new, Si and Y_sv. Each run began with a rough one in PBEsol. The form and spin that it starts from were the lowest at this charge in HSE06, in a search of many sites, shapes and spins in our DFT code, on an earlier build, in which this charge is stable for some Fermi levels. That leaves out states whose carrier spreads into the host's bands. Such a search misses a lower form in about 4% of cases. r²SCAN relaxed that start, and moved the light atom (Si#1) by ±0.02 Å along three axes. The other force constants began as the perfect supercell's in r²SCAN, with guessed springs for new bonds. Those that a local mode needs were then calculated, by further moves along it, until at least 95% of it lay along calculated moves. That analysis is by our own code. To compare methods, the screened hybrid HSE06 and the GGAs PBEsol and RPBE were each set to relax the defect in that cell, and to move it there along the highest of those modes, up to three (only the highest of a degenerate set), allowing for a small change in their shape. All keep that one lattice. Each method's own would change its values. There is no dispersion term, spin–orbit coupling, temperature or zero-point expansion of the lattice.", "lab_check": "For modes of heavier atoms, r²SCAN passed a check against 45 measured lines in semiconductors, with none in an oxide. It found no mode for one. Its harmonic values of the rest were 2.0% off on average and 9% at worst, and its changes between defects in one host were 8% off, with the right sign in 269 of the 270 that were over 3%. HSE06 was about 2% off, and PBEsol and RPBE 3 to 4% too low. Over both H and heavier atoms, 45 isotope shifts were 4.6% off. Most of the measured lines were read in abstracts, reviews and tables, and no mode in a gap of the host's bands was among them.", "known_error": "In 95 defects in oxides, nitrides and other crystals with wide gaps, a cell of about twice this size changed local modes by 0.5% on average and 2.6% at most, but for one that relaxed otherwise. A 2×2×2 k-mesh changed those of about 120 defects by 0.2% on average and 3% at most. Harder PAW files at 950 eV changed 115 defects' modes by 0.5% on average and 7% at most. Moving every atom changed three defects' by at most 0.2%. A mode near a band's edge can count as local in one cell and not in another, and one can be missed if it's weakly localised, above all in a gap, or if it lies mostly on a displaced neighbour. Under 1,000 cm⁻¹ HSE06's values, which come from its forces, are now and then rough. ", "definitions": "A local mode here lies outside the perfect crystal's phonon bands (over 1% above their top, or in a gap and 2.5% clear of them), and has at least 30% of its kinetic energy on the light atoms and their neighbours. The defect's other atoms may have modes of their own, which are given apart, and only where they were calculated and lie over 2% above the bands. The point group is that of the atoms within about 3 Å of the defect, to 0.05 Å. Modes that it makes degenerate are given as one, at their mean, since the cell's shape and its k-points can split them, and can lower the point group too. Wavenumbers are harmonic unless they're called anharmonic, and are for each element's commonest isotope. Whether a mode shows in infrared absorption or Raman scattering isn't calculated. A light atom's force constants and own wavenumbers are with every other atom held, along its three principal axes, and aren't lines of a spectrum. Its quartiles are those of the wavenumbers among which its kinetic energy along that axis is shared once all atoms move. Inside the host's bands these are rough, since they rest mostly on the perfect crystal's force constants, and are no sharp lines. A small v is a vacancy.", "structure_in_r²SCAN": {"shape": "One Ca lies on a 6-fold site of Y, with 6 O at 2.26 to 2.77 Å. One Si lies 0.34 Å from a 6-fold site of Y, with 4 O at 1.67 to 1.69 Å. Those two atoms are 4.01 Å apart.", "point_group": "C1", "atoms_Å": {"Si#1": "0.000 0.000 0.000", "O#2": "-0.959 -1.034 -0.894", "O#3": "1.008 1.074 -0.828", "O#4": "0.905 -0.967 1.050", "O#5": "-0.929 0.952 1.044", "Ca#6": "-3.007 -2.648 0.053"}, "largest_force_left_eV/Å": 0.007}, "electrons_in_r²SCAN": {"net_spin_μB": 0, "least_gap_within_one_spin_at_the_k_point_eV": 4.51, "energies_of_other_net_spins_above_it_unrelaxed_eV": {"2 μB": 4.59}}, "top_of_the_host's_phonon_bands_in_r²SCAN": "619 cm⁻¹, from the force constants of a perfect cell of 160 sites. Those lack the long-range field of the longest longitudinal optical waves, which may lie higher, or in a gap. Without that field a gap among the optical bands can also close, and a mode in it then isn't listed.", "local_modes": [{"r²SCAN_wavenumber_cm⁻¹": 805, "degeneracy": 1, "lies": "30% above the host's phonon bands", "motion": "It mainly stretches O#2–Si#1.", "shares_of_its_kinetic_energy": {"Si#1": 0.48, "O#2": 0.37, "O#3": 0.06, "O#5": 0.04}, "moves_for_a_longest_of_1": {"Si#1": "0.44 0.64 0.36", "O#2": "-0.58 -0.61 -0.55", "O#3": "-0.26 -0.27 0.14", "O#4": "-0.05 -0.04 -0.04", "O#5": "0.12 -0.21 -0.20"}, "changes_of_bonds_with_those_moves": {"Si#1–O#2": 1.84, "Si#1–O#3": -0.88, "Si#1–O#4": -0.12, "Si#1–O#5": -0.65}, "direction_of_Si#1's_move": "14° from a ⟨111⟩ direction", "isotopes_in_r²SCAN": [{"change": "³⁰Si in place of ²⁸Si at Si#1", "wavenumber_cm⁻¹": 793, "shift_cm⁻¹": -12.7}, {"change": "¹⁸O in place of ¹⁶O at O#2", "wavenumber_cm⁻¹": 791, "shift_cm⁻¹": -14.3}], "by_method_cm⁻¹": {"r²SCAN": 805, "HSE06": 815, "PBEsol": 779, "RPBE": 781}, "methods'_range_as_%_of_their_mean": 4.5}, {"r²SCAN_wavenumber_cm⁻¹": 772, "degeneracy": 1, "lies": "25% above the host's phonon bands", "motion": "It mainly stretches O#4–Si#1.", "shares_of_its_kinetic_energy": {"O#4": 0.44, "Si#1": 0.35, "O#5": 0.09, "O#3": 0.05}, "moves_for_a_longest_of_1": {"Si#1": "-0.03 0.34 -0.58", "O#2": "-0.03 -0.06 0.01", "O#3": "-0.16 -0.20 0.20", "O#4": "0.55 -0.56 0.62", "O#5": "-0.25 0.22 0.30"}, "changes_of_bonds_with_those_moves": {"Si#1–O#3": -0.81, "Si#1–O#4": 1.57, "Si#1–O#5": 0.6}, "direction_of_Si#1's_move": "15° from a ⟨110⟩ direction", "isotopes_in_r²SCAN": [{"change": "³⁰Si in place of ²⁸Si at Si#1", "wavenumber_cm⁻¹": 763, "shift_cm⁻¹": -8.5}, {"change": "¹⁸O in place of ¹⁶O at O#4", "wavenumber_cm⁻¹": 751, "shift_cm⁻¹": -20.9}], "by_method_cm⁻¹": {"r²SCAN": 772, "HSE06": 776, "PBEsol": 740, "RPBE": 750}, "methods'_range_as_%_of_their_mean": 4.7}, {"r²SCAN_wavenumber_cm⁻¹": 759, "degeneracy": 1, "lies": "23% above the host's phonon bands", "motion": "It mainly stretches O#5–Si#1.", "shares_of_its_kinetic_energy": {"O#5": 0.43, "Si#1": 0.38, "O#4": 0.08, "O#2": 0.02}, "moves_for_a_longest_of_1": {"Si#1": "0.62 -0.32 -0.16", "O#2": "-0.19 -0.10 -0.10", "O#3": "-0.13 -0.05 0.06", "O#4": "-0.27 0.23 -0.22", "O#5": "-0.60 0.55 0.58"}, "changes_of_bonds_with_those_moves": {"Si#1–O#2": 0.31, "Si#1–O#3": -0.39, "Si#1–O#4": -0.83, "Si#1–O#5": 1.62}, "direction_of_Si#1's_move": "22° from a ⟨110⟩ direction", "isotopes_in_r²SCAN": [{"change": "³⁰Si in place of ²⁸Si at Si#1", "wavenumber_cm⁻¹": 750, "shift_cm⁻¹": -9.4}, {"change": "¹⁸O in place of ¹⁶O at O#5", "wavenumber_cm⁻¹": 744, "shift_cm⁻¹": -15.5}], "by_method_cm⁻¹": {"r²SCAN": 759, "HSE06": 764, "PBEsol": 728, "RPBE": 738}, "methods'_range_as_%_of_their_mean": 4.9}, {"r²SCAN_wavenumber_cm⁻¹": 732, "degeneracy": 1, "lies": "18% above the host's phonon bands", "motion": "It mainly stretches O#3–Si#1.", "shares_of_its_kinetic_energy": {"O#3": 0.44, "O#2": 0.2, "O#4": 0.13, "Si#1": 0.1, "O#5": 0.1}, "moves_for_a_longest_of_1": {"Si#1": "-0.17 -0.13 0.29", "O#2": "-0.36 -0.35 -0.44", "O#3": "0.61 0.57 -0.55", "O#4": "0.36 -0.30 0.28", "O#5": "-0.27 0.30 0.24"}, "changes_of_bonds_with_those_moves": {"Si#1–O#2": 0.64, "Si#1–O#3": 1.33, "Si#1–O#4": 0.38, "Si#1–O#5": 0.26}, "isotopes_in_r²SCAN": [{"change": "³⁰Si in place of ²⁸Si at Si#1", "wavenumber_cm⁻¹": 729, "shift_cm⁻¹": -3.2}, {"change": "¹⁸O in place of ¹⁶O at O#3", "wavenumber_cm⁻¹": 713, "shift_cm⁻¹": -18.9}]}], "light_atoms_in_r²SCAN": [{"atom": "Si#1", "neighbours_Å": {"O#2": 1.67, "O#3": 1.689, "O#4": 1.69, "O#5": 1.691}, "principal_axes": [{"axis": "-0.55 -0.78 -0.28", "force_constant_eV/Å²": 38.6, "own_wavenumber_cm⁻¹": 612, "quartiles_cm⁻¹": [270, 600, 810]}, {"axis": "-0.04 -0.31 0.95", "force_constant_eV/Å²": 33.4, "own_wavenumber_cm⁻¹": 570, "quartiles_cm⁻¹": [220, 520, 770]}, {"axis": "-0.83 0.53 0.14", "force_constant_eV/Å²": 31.6, "own_wavenumber_cm⁻¹": 555, "quartiles_cm⁻¹": [260, 480, 760]}]}], "bonds_by_method_Å": {"mean from Si#1 to O#2, O#3, O#4 and O#5": {"r²SCAN": 1.685, "HSE06": 1.683, "PBEsol": 1.699, "RPBE": 1.698}}, "host_crystal": {"primitive_cell_Å": ["5.3045 5.3045 5.3045", "5.3045 -5.3045 -5.3045", "-5.3045 5.3045 -5.3045"], "supercell_matrices": {"80 sites": [[1, 0, 1], [0, 1, 1], [-1, -1, 0]]}}, "run_times": ["r²SCAN relaxation, force constants and local modes, in VASP, in the small cell (80 atoms): 4,082 s on 16 vCPUs (Intel Xeon).", "HSE06 relaxation and displacements, in VASP, in the small cell (80 atoms): 3,488 s on 32 vCPUs (AMD EPYC).", "PBEsol relaxation and displacements, in VASP, in the small cell (80 atoms): 629 s on 16 vCPUs (Intel Xeon).", "RPBE relaxation and displacements, in VASP, in the small cell (80 atoms): 1,062 s on 16 vCPUs (Intel Xeon).", "r²SCAN single point at another spin, in VASP, in the small cell (80 atoms): 280 s on 16 vCPUs (Intel Xeon)."]}